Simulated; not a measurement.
{"formula": "FrKTe2", "space_group": "P-62m", "property": "Bader charges", "method": {"name": "r²SCAN+rVV10, with Bader's analysis of the density", "program": "our DFT code", "known_error": "In our tests on over 100 crystals, our DFT code's and VASP's mean charges of an element differed by 0.01 e in the median, and by about 0.3 e at most, in perchlorates, where our DFT code's match a calculation with all the electrons."}, "notes": ["A Bader charge is not an oxidation state: in a salt it's usually smaller, and in an alloy it also counts how the atoms share the space.", "Our own script averages the atoms' charges, and gives any maximum of the density on a bond between two like atoms of a non-metal or metalloid to those atoms.", "The values leave out spin–orbit coupling.", "The remaining notes are on the crystal's structure and ground state.", "Nearly all the compounds of Fr from which the hull is built are copies of like elements' compounds, so a missing competing phase is likelier than usual.", "Without spin–orbit coupling, a narrow gap in r²SCAN+rVV10 of a compound of Sb, Te, Hg or Tl can be too wide as well as too narrow.", "With spin–orbit coupling a gap in r²SCAN+rVV10 is usually too narrow, so it needn't be nearer the real one than the gap without."], "values": {"mean_charges_e": {"Fr": 0.74, "K": 0.82, "Te": -0.78}, "mean_basin_volumes_Å3": {"Fr": 46.4, "K": 25.9, "Te": 57.0}}, "structure": {"cell": {"a": 9.988, "c": 6.924}, "sites": [["Fr", "3f", 0.3552, 0, 0], ["K", "3g", 0.6812, 0, 0.5], ["Te", "2e", 0, 0, 0.2045], ["Te", "4h", "1/3", "2/3", 0.3001]], "relaxed_in": "r²SCAN+rVV10", "starting_structure": "a guess, made by putting other elements into another crystal's structure, with its cell estimated from like compounds, by learned potentials and a fit to DFT's volumes"}, "ground_state": {"method": "r²SCAN+rVV10", "program": "our DFT code", "energy_above_hull_meV_per_atom": 66, "magnetic_order": "none"}, "notes_on_the_results": {"notes": ["The basins leave out 7% of the cell, where the density is under 0.001 electrons per bohr³."]}, "run_times": {"this_property": ["Our DFT code, r²SCAN+rVV10 single point with Bader charges (12 atoms, 96 k-points): 73 s on 4 vCPUs (Intel Xeon)."]}}